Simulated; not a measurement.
{"material": "I4/mmm TiGa₃(112) on Pbcn BiVO₄(010)", "family": "metals on semiconductors and insulators", "design": {"substrate": "BiVO4 Pbcn", "film": "TiGa3", "fit": 1}, "method": "One abrupt interface between two stoichiometric slabs in vacuum, at 0 K, with the film strained to the substrate. Indices are on the axes of each space group's standard setting. Each crystal was relaxed beforehand in r²SCAN+rVV10 in VASP. The learned potential PET-MAD ranked its faces and endings, and with D3 chose the arrangement, and but for magnetic metals and some other magnets set the film's thinning and inner displacements and each slab's far face, which DFT holds as they are. r²SCAN+rVV10 in our DFT code (PAW, 480 eV, dipole correction) relaxed up to 6 Å on each side of the interface, and the same atoms of each slab alone, for up to three pairs of endings. The values are those of the pair with the highest work of separation less the cost of its two cuts, which is the potential's less what the bare slabs gain in DFT. Band edges are those of the unstrained bulk crystals in HSE06, plus any spin–orbit shift, lined up by the atoms' potentials in each slab's middle, and followed to the interface along any field there. The spin–orbit shifts of BiVO₄ are HSE06's own, on that build. They're how far the whole zone's edges move, against the mean potential, when the coupling is turned on.", "check_against_measurements": {"summary": "The barriers were compared with published measurements on 249 pairs, whatever face was measured and with a pair's two barriers related by its measured gap, and were 0.45 eV off for electrons and 0.53 for holes (root mean square), with the largest misses on wide gaps. Their differences between two substrates under one metal beat predicting none, though for electrons only narrowly without the gaps of over 5 eV, but those between two metals on one substrate didn't: they were 0.44 eV off against 0.38, though 70% of those measured at 0.2 eV or more had the right sign. The works were compared with those of 62 pairs, mostly from liquid drops on ceramics or glass and then raised by 28% (the median by which the solid metals' calculated surface energies exceed their liquids' measured surface tensions), and were 0.76 J/m² too high on average, most of all on nitrides, SiC and diamond, and their differences were worse than predicting none (1.04 against 0.54 J/m²). The dipole is unchecked. Where two metals' barriers were calculated to differ by 0.65 eV or more, the measured difference was typically a third of that, so a ranking of metals is the calculation's, and may not hold in real contacts. The 25 electron barriers that were calculated at 0.6 eV or less, with 1.5 eV or more for holes, were 0.5 eV too low on average. About a fifth of the library was added after this comparison: most of its magnets, ordered alloys and semimetals, every crystal of over 24 atoms, and those with Pr, Nd or a noble gas. Eleven electron barriers with those metals, seven of them Cr's, were then 0.77 eV off, or 0.43 without Cr on BN, which was 2.2 eV too low. Three more were stopped unfinished.", "properties": {"electron barrier": {"bar": "missed, with an error in a change of substrate of 0.63 eV, against a bar of 0.40 and 1.31 for predicting no change", "least_change_taken_as_resolved": "0.65 eV"}, "hole barrier": {"bar": "missed, with an error in a change of substrate of 0.80 eV, against a bar of 0.40 and 1.71 for predicting no change", "least_change_taken_as_resolved": "0.8 eV"}}, "failed": {"a barrier's change between two metals on one substrate": "an error of 0.44 eV, against a bar of 0.40 and 0.38 for predicting no change", "work of separation": "an error in a change of 1.04 J/m², against a bar of 0.45 and 0.54 for predicting no change"}}, "known_limit": "Against measurements of liquid metals on crystals with a gap, this method's works of separation did worse than predicting no change. They are those of ideal, clean faces, and can be many times the measured ones, above all on diamond, SiC and nitrides.", "warnings": ["Nothing tests how far the two crystals would react in time, or whether this interface could be grown. Other faces, endings or oxygen contents can give very different values."], "caution": "Some of these results are doubtful; see the notes after them.", "substrate": {"formula": "BiVO4", "space_group": "Pbcn", "lattice_lengths_A": [5.014, 11.925, 5.257], "face": "(010)", "cells_in_the_ending": 1, "outer_planes_before_relaxing": "O₂, BiV at 1.0 Å, O₂ at 1.9 Å, O₂ at 2.7 Å", "on_the_relaxed_bare_face": "each element's outermost atom lies at a depth of 0.0 Å for O, 0.9 Å for V and 1.0 Å for Bi", "hse06_gap_eV": 3.38, "r2scan_rvv10_gap_without_spin_orbit_coupling_eV": 2.7, "spin_orbit_coupling_included": true, "bare_ionisation_energy_eV": 8.1, "bare_electron_affinity_eV": 4.72}, "film": {"formula": "TiGa3", "space_group": "I4/mmm", "lattice_lengths_A": [3.751, 3.751, 8.709], "face": "(112)", "cells_in_the_ending": 1, "outer_planes_before_relaxing": "TiGa₃, TiGa₃ at 2.3 Å", "on_the_relaxed_bare_face": "each element's outermost atom lies at a depth of 0.0 Å for Ga and 0.4 Å for Ti", "note": "The lattice lengths are the unstrained crystal's, and the bare levels the strained film's.", "bare_work_function_eV": 4.2}, "fit": "1 cell of TiGa₃(112) on 1 of BiVO₄(010), with [11-1] along [100], in 26.4 Å² and 72 atoms; the film is strained by −0.9% and −1.7% in the plane and +0.8% along its normal", "values": {"electron_barrier_eV": 0.2, "hole_barrier_eV": 3.18, "work_of_separation_J_per_m2": 1.27, "shortest_distance_across_A": 1.95, "interface_dipole_eV": -0.72}, "standard_errors": {"electron_barrier_eV": 0.2, "hole_barrier_eV": 0.2, "interface_dipole_eV": 0.2}, "definitions": {"electron_barrier_eV": "The substrate's conduction edge less the Fermi level.", "hole_barrier_eV": "The Fermi level less the substrate's valence edge.", "work_of_separation_J_per_m2": "The energy to part the interface into two relaxed slabs, with the film still strained.", "shortest_distance_across_A": "The shortest distance between an atom of the substrate and one of the film.", "interface_dipole_eV": "How far joining raises the film's levels against the substrate's, from where a common vacuum level puts them.", "standard_errors": "Rough allowances for tied endings, a field in a slab, charge in r²SCAN's bands or a semimetal's gap on the k-mesh. They aren't statistical, and leave out the method's own error."}, "search": ["the learned potential PET-MAD, with D3's dispersion, relaxed 32 placings, and has a work of separation of 1.41 J/m² for this one", "BiVO₄ ends, before relaxing and in one cell of its face, in O₂, BiV at 1.0 Å, O₂ at 1.9 Å, O₂ at 2.7 Å", "TiGa₃ ends, before relaxing and in one cell of its face, in TiGa₃, TiGa₃ at 2.3 Å"], "other_endings": [], "bonding": "shortest distance across 1.95 Å (Ti–O, the film's atom first); contacts within 1.17 times their covalent radii and 0.7 Å of both atoms' shortest: Ti–O 3.8 per nm² at 1.95 Å, Ga–O 3.8 per nm² at 2.07 Å", "structure": {"cell_A": [[5.014, 0.0, 0.0], [0.0, 5.257, 0.0], [0.0, 0.0, 50.4]], "symbols": "O O Bi V O O O O V Bi O O O O Bi V O O O O V Bi O O O O Bi V O O O O V Bi O O O O Bi V O O O O V Bi O O Ti Ga Ga Ga Ti Ga Ga Ga Ti Ga Ga Ga Ti Ga Ga Ga Ti Ga Ga Ga Ti Ga Ga Ga", "substrate_atoms": 48, "positions_from_the_learned_potential_A": [[3.27, 0.2, 7.14], [1.74, 2.43, 7.15], [0.0, 3.94, 8.12], [2.51, 1.31, 8.1], [3.79, 2.21, 9.01], [1.23, 0.42, 9.02], [1.2, 3.08, 9.86], [3.82, 4.8, 9.86], [2.51, 3.94, 10.7], [5.01, 1.32, 10.81], [1.79, 5.05, 11.74], [3.22, 2.84, 11.73], [0.74, 2.41, 13.09], [4.28, 0.21, 13.09], [2.51, 3.94, 13.99], [0.0, 1.31, 14.14], [1.28, 0.44, 14.99], [3.74, 2.19, 14.99], [3.74, 4.82, 15.8], [1.28, 3.07, 15.8], [0.0, 3.94, 16.66], [2.51, 1.31, 16.81], [4.28, 2.84, 17.71], [0.74, 5.04, 17.71], [3.24, 0.21, 19.05], [1.77, 2.41, 19.05], [0.0, 3.94, 19.95], [2.51, 1.31, 20.1], [3.79, 2.19, 20.96], [1.23, 0.44, 20.96], [1.23, 3.07, 21.77], [3.79, 4.82, 21.77], [2.51, 3.94, 22.62], [0.0, 1.31, 22.77], [1.77, 5.04, 23.67], [3.24, 2.84, 23.67], [0.75, 2.4, 25.08], [4.25, 0.22, 25.05], [2.52, 3.96, 25.81], [0.0, 1.3, 26.1], [1.32, 0.42, 26.9], [3.75, 2.23, 26.94], [3.85, 4.9, 27.72], [1.27, 3.05, 27.8], [5.01, 3.93, 28.6], [2.54, 1.34, 28.65], [4.09, 2.9, 29.62], [0.76, 4.94, 29.78], [4.21, 2.15, 42.94], [3.95, 4.78, 43.26], [1.63, 3.42, 43.11], [1.63, 0.9, 43.12], [0.5, 4.79, 40.89], [0.6, 2.16, 40.78], [3.04, 0.83, 40.82], [3.04, 3.48, 40.82], [1.9, 2.16, 38.54], [1.9, 4.79, 38.54], [4.41, 3.47, 38.54], [4.41, 0.85, 38.55], [3.28, 4.79, 36.29], [3.32, 2.16, 36.28], [0.78, 0.85, 36.28], [0.78, 3.48, 36.27], [4.68, 2.18, 33.94], [4.7, 4.81, 34.05], [2.18, 3.5, 34.04], [2.16, 0.87, 34.03], [1.03, 4.88, 31.74], [1.29, 2.25, 31.73], [3.54, 0.79, 31.84], [3.6, 3.5, 31.64]], "relaxed_positions_A": [[3.27, 0.2, 7.14], [1.74, 2.43, 7.15], [0.0, 3.94, 8.12], [2.51, 1.31, 8.1], [3.79, 2.21, 9.01], [1.23, 0.42, 9.02], [1.2, 3.08, 9.86], [3.82, 4.8, 9.86], [2.51, 3.94, 10.7], [5.01, 1.32, 10.81], [1.79, 5.05, 11.74], [3.22, 2.84, 11.73], [0.74, 2.41, 13.09], [4.28, 0.21, 13.09], [2.51, 3.94, 13.99], [0.0, 1.31, 14.14], [1.28, 0.44, 14.99], [3.74, 2.19, 14.99], [3.74, 4.82, 15.8], [1.28, 3.07, 15.8], [0.0, 3.94, 16.66], [2.51, 1.31, 16.81], [4.28, 2.84, 17.71], [0.74, 5.04, 17.71], [3.24, 0.21, 19.05], [1.77, 2.41, 19.05], [0.0, 3.94, 19.95], [2.51, 1.31, 20.1], [3.79, 2.19, 20.96], [1.23, 0.44, 20.96], [1.23, 3.07, 21.77], [3.79, 4.82, 21.77], [2.51, 3.94, 22.62], [0.0, 1.31, 22.77], [1.77, 5.04, 23.67], [3.24, 2.84, 23.67], [0.75, 2.41, 25.05], [4.24, 0.27, 25.03], [2.52, 3.96, 25.89], [0.01, 1.32, 26.09], [1.3, 0.42, 26.91], [3.81, 2.28, 27.0], [3.79, 4.92, 27.69], [1.33, 3.05, 27.76], [4.98, 3.91, 28.53], [2.53, 1.33, 28.69], [4.08, 2.89, 29.62], [0.71, 4.89, 29.76], [4.25, 2.15, 42.95], [3.98, 4.78, 43.26], [1.67, 3.42, 43.12], [1.66, 0.9, 43.12], [0.53, 4.79, 40.89], [0.63, 2.16, 40.79], [3.07, 0.83, 40.83], [3.07, 3.48, 40.83], [1.93, 2.16, 38.55], [1.93, 4.79, 38.55], [4.44, 3.47, 38.55], [4.44, 0.85, 38.55], [3.3, 4.79, 36.29], [3.33, 2.16, 36.26], [0.79, 0.84, 36.28], [0.79, 3.48, 36.27], [4.67, 2.18, 33.88], [4.69, 4.8, 34.02], [2.18, 3.5, 34.03], [2.16, 0.86, 34.03], [1.03, 4.9, 31.68], [1.33, 2.27, 31.74], [3.51, 0.73, 31.83], [3.63, 3.46, 31.56]], "largest_force_eV_per_A": 0.056}, "notes_on_the_results": {"warnings": ["The Fermi level has reached r²SCAN's own conduction band, whose carriers hold it back, so the barriers are less sure. The edges are read just behind the relaxed atoms.", "The comparison with measurements had no search of the whole zone, and took every spin–orbit shift from r²SCAN, so it doesn't test how the edges of BiVO₄ are found here."]}, "run_times": ["structure search with the learned potential PET-MAD and D3 (72 atoms): 219 s on 16 vCPUs (AMD EPYC).", "r²SCAN+rVV10 potentials and edges of a bulk crystal in our DFT code (24 atoms): 9 s on 16 vCPUs (AMD EPYC).", "HSE06 band edges of a bulk crystal in our DFT code (24 atoms): 12 s on 60 vCPUs (AMD EPYC).", "r²SCAN+rVV10 relaxation of a slab in our DFT code, 3 runs (24 to 72 atoms): 38 to 193 s each on 16 vCPUs (AMD EPYC, Intel Xeon).", "r²SCAN+rVV10 single point of a slab in our DFT code, 3 runs (24 to 72 atoms): 25 to 164 s each on 16 vCPUs (AMD EPYC, Intel Xeon).", "HSE06 band edges of BiVO₄, at listed points and over the zone, in our DFT code (24 atoms): 27 s on 16 vCPUs (AMD EPYC).", "HSE06 band edges of BiVO₄ over the zone, without and with spin–orbit coupling, each started from r²SCAN, in our DFT code (24 atoms): 334 s on 16 vCPUs (Intel Xeon)."]}